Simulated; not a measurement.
{"formula": "Fr2AgBiCl6", "space_group": "Fm-3m", "property": "band gap", "method": {"name": "HSE06, without phonons or spin–orbit coupling, but for the values that name the coupling", "program": "dft", "known_error": "In our tests on 56 compounds of Tl, Pb or Bi, HSE06 without spin–orbit coupling missed the measured gap by 0.5 eV on average, and was usually too wide."}, "notes": ["HSE06's band edges were sought on its k-mesh, at points where the ground state's bands lie at or near their edges, and where its own levels pointed to a narrower gap. So a place that symmetry doesn't fix is usually taken from those bands, and is only rough.", "The change that spin–orbit coupling makes to the gap is from HSE06 made self-consistent with it.", "In our tests on 16 gaps under 4 eV, HSE06 with the coupling was 0.2 eV narrower than measured on average, and it can be 1 eV narrower in an ionic crystal.", "Coordinates of k are in the reciprocal axes of the conventional cell.", "The remaining notes are on the crystal's structure and ground state.", "Nearly all the compounds of Fr from which the hull is built are copies of like elements' compounds, so a missing competing phase is likelier than usual."], "structure": {"cell": {"a": 10.763}, "sites": [["Fr", "8c", 0.25, 0.25, 0.25], ["Ag", "4a", 0, 0, 0], ["Bi", "4b", 0.5, 0.5, 0.5], ["Cl", "24e", 0.2489, 0, 0]], "relaxed_in": "r²SCAN+rVV10", "starting_structure": "a guess, made by putting other elements into another crystal's structure, with its cell estimated from like compounds, by learned potentials and a fit to DFT's volumes"}, "values": {"band_gap_eV": 2.78, "gap_type": "indirect", "valence_top_at": "X", "conduction_bottom_at": "L", "least_direct_gap_eV": 3.84, "least_direct_gap_at": "near k = (0.78, 0.44, 0.22)", "band_gap_with_spin_orbit_eV": 2.3, "least_direct_gap_with_spin_orbit_eV": 2.78}, "ground_state": {"method": "r²SCAN+rVV10", "program": "dft", "energy_above_hull_meV_per_atom": 0, "band_gap_eV": 2.15, "band_gap_with_spin_orbit_eV": 1.72, "magnetic_order": "none"}, "run_times": {"this_property": ["HSE06 single point with band energies, 2 runs (10 atoms): 10 s (16 k-points, bands at 2 k-points) and 19 s (3×3×3 k-mesh, bands at 4 k-points) on 16 vCPUs (Intel Xeon).", "HSE06+SOC single point with band energies (10 atoms, 16 k-points, bands at 2 k-points): 4.2 min on 32 vCPUs (Intel Xeon).", "Together these used 2.4 vCPU-hours."]}}